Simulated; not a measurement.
{"material": "P6₃/mmc WB₂(0001) on P-3m1 PtS₂(0001)", "family": "metals on semiconductors and insulators", "design": {"substrate": "PtS2", "film": "WB2", "fit": 1}, "method": "One abrupt interface between two stoichiometric slabs in vacuum, at 0 K, with the film strained to the substrate. Indices are on the axes of each space group's standard setting. Each crystal was relaxed beforehand in r²SCAN+rVV10 in VASP. The learned potential PET-MAD ranked its faces and endings, and with D3 chose the arrangement, and but for magnetic metals and some other magnets set the film's thinning and inner displacements and each slab's far face, which DFT holds as they are. r²SCAN+rVV10 in our DFT code (PAW, 480 eV, dipole correction) relaxed up to 6 Å on each side of the interface, and the same atoms of each slab alone, for up to three pairs of endings. The values are those of the pair with the highest work of separation less the cost of its two cuts, which is the potential's less what the bare slabs gain in DFT. Band edges are those of the unstrained bulk crystals in HSE06, plus any spin–orbit shift from r²SCAN in VASP, lined up by the atoms' potentials in each slab's middle, and followed to the interface along any field there.", "check_against_measurements": {"summary": "The barriers were compared with published measurements on 249 pairs, whatever face was measured and with a pair's two barriers related by its measured gap, and were 0.45 eV off for electrons and 0.53 for holes (root mean square), with the largest misses on wide gaps. Their differences between two substrates under one metal beat predicting none, though for electrons only narrowly without the gaps of over 5 eV, but those between two metals on one substrate didn't: they were 0.44 eV off against 0.38, though 70% of those measured at 0.2 eV or more had the right sign. The works were compared with those of 62 pairs, mostly from liquid drops on ceramics or glass and then raised by 28% (the median by which the solid metals' calculated surface energies exceed their liquids' measured surface tensions), and were 0.76 J/m² too high on average, most of all on nitrides, SiC and diamond, and their differences were worse than predicting none (1.04 against 0.54 J/m²). The dipole is unchecked. Where two metals' barriers were calculated to differ by 0.65 eV or more, the measured difference was typically a third of that, so a ranking of metals is the calculation's, and may not hold in real contacts. The 25 electron barriers that were calculated at 0.6 eV or less, with 1.5 eV or more for holes, were 0.5 eV too low on average. About a fifth of the library was added after this comparison: most of its magnets, ordered alloys and semimetals, every crystal of over 24 atoms, and those with Pr, Nd or a noble gas. Eleven electron barriers with those metals, seven of them Cr's, were then 0.77 eV off, or 0.43 without Cr on BN, which was 2.2 eV too low. Three more were stopped unfinished.", "properties": {"electron barrier": {"bar": "missed, with an error in a change of substrate of 0.63 eV, against a bar of 0.40 and 1.31 for predicting no change", "least_change_taken_as_resolved": "0.65 eV"}, "hole barrier": {"bar": "missed, with an error in a change of substrate of 0.80 eV, against a bar of 0.40 and 1.71 for predicting no change", "least_change_taken_as_resolved": "0.8 eV"}}, "failed": {"a barrier's change between two metals on one substrate": "an error of 0.44 eV, against a bar of 0.40 and 0.38 for predicting no change", "work of separation": "an error in a change of 1.04 J/m², against a bar of 0.45 and 0.54 for predicting no change"}}, "known_limit": "Against measurements of liquid metals on crystals with a gap, this method's works of separation did worse than predicting no change. They are those of ideal, clean faces, and can be many times the measured ones, above all on diamond, SiC and nitrides.", "warnings": ["Nothing tests how far the two crystals would react in time, or whether this interface could be grown. Other faces, endings or oxygen contents can give very different values."], "substrate": {"formula": "PtS2", "space_group": "P-3m1", "lattice_lengths_A": [3.556, 3.556, 5.094], "face": "(0001)", "cells_in_the_ending": 1, "outer_planes_before_relaxing": "S, Pt at 1.2 Å, S at 2.5 Å", "on_the_relaxed_bare_face": "each element's outermost atom lies at a depth of 0.0 Å for S and 1.2 Å for Pt", "hse06_gap_eV": 1.2, "r2scan_rvv10_gap_without_spin_orbit_coupling_eV": 0.73, "spin_orbit_coupling_included": true, "bare_ionisation_energy_eV": 5.98, "bare_electron_affinity_eV": 4.78}, "film": {"formula": "WB2", "space_group": "P6_3/mmc", "lattice_lengths_A": [3.006, 3.006, 13.93], "face": "(0001)", "cells_in_the_ending": 1, "outer_planes_before_relaxing": "W, B at 1.6 Å, B at 2.2 Å", "on_the_relaxed_bare_face": "each element's outermost atom lies at a depth of 0.0 Å for W and 1.5 Å for B", "note": "The lattice lengths are the unstrained crystal's, and the bare levels the strained film's.", "bare_work_function_eV": 4.89}, "fit": "4 cells of WB₂(0001) on 3 of PtS₂(0001), with [2-1-10] along [1-100], in 32.9 Å² and 93 atoms; the film is strained by +2.5% and +2.5% in the plane and −1.1% along its normal", "values": {"electron_barrier_eV": 0.69, "hole_barrier_eV": 0.5, "work_of_separation_J_per_m2": 2.83, "shortest_distance_across_A": 2.4, "interface_dipole_eV": -0.59}, "standard_errors": {}, "definitions": {"electron_barrier_eV": "The substrate's conduction edge less the Fermi level.", "hole_barrier_eV": "The Fermi level less the substrate's valence edge.", "work_of_separation_J_per_m2": "The energy to part the interface into two relaxed slabs, with the film still strained.", "shortest_distance_across_A": "The shortest distance between an atom of the substrate and one of the film.", "interface_dipole_eV": "How far joining raises the film's levels against the substrate's, from where a common vacuum level puts them."}, "search": ["the learned potential PET-MAD, with D3's dispersion, relaxed 32 placings of 2 pairs of endings, and has a work of separation of 3.20 J/m² for this one", "PtS₂ ends, before relaxing and in one cell of its face, in S, Pt at 1.2 Å, S at 2.5 Å", "WB₂ ends, before relaxing and in one cell of its face, in W, B at 1.6 Å, B at 2.2 Å"], "other_endings": [], "bonding": "shortest distance across 2.40 Å (W–S, the film's atom first); contacts within 1.17 times their covalent radii and 0.7 Å of both atoms' shortest: W–S 21.3 per nm² at 2.40–2.57 Å", "structure": {"cell_A": [[0.0, 6.159, 0.0], [-5.334, -3.08, 0.0], [0.0, 0.0, 50.4]], "symbols": "S Pt S S Pt S S Pt S S Pt S S Pt S S Pt S S Pt S S Pt S S Pt S S Pt S S Pt S S Pt S S Pt S S Pt S S Pt S B B W B B W B B W B B W B B W B B W B B W B B W B B W B B W B B W B B W B B W B B W B B W B B W", "substrate_atoms": 45, "positions_from_the_learned_potential_A": [[-1.78, 1.02, 6.63], [-3.56, -0.01, 7.86], [-3.56, 2.05, 9.08], [-1.78, 1.03, 11.71], [-3.56, -0.0, 12.93], [-3.56, 2.05, 14.16], [-1.78, 1.03, 16.8], [-3.56, -0.0, 18.03], [-3.56, 2.05, 19.25], [-1.78, 1.03, 21.9], [-3.56, -0.0, 23.12], [-3.56, 2.05, 24.35], [-1.87, 1.06, 26.89], [-3.47, -0.06, 28.3], [-2.97, 1.9, 29.86], [-3.56, 4.1, 6.63], [-0.0, 6.15, 7.86], [-0.0, 2.05, 9.08], [-3.56, -2.05, 11.71], [0.0, 0.0, 12.93], [-0.0, 2.05, 14.16], [-3.56, -2.05, 16.8], [0.0, 0.0, 18.03], [-0.0, 2.05, 19.25], [-3.56, -2.05, 21.9], [0.0, 0.0, 23.12], [-0.0, 2.05, 24.35], [-3.62, -2.01, 26.88], [-0.03, -0.0, 27.89], [-4.88, -1.41, 29.94], [-0.0, 4.1, 6.63], [-1.78, 3.07, 7.86], [-1.78, 5.13, 9.08], [-0.0, 4.11, 11.71], [-1.78, 3.08, 12.93], [-1.78, 5.13, 14.16], [-0.0, 4.11, 16.8], [-1.78, 3.08, 18.03], [-1.78, 5.13, 19.25], [-0.0, 4.11, 21.9], [-1.78, 3.08, 23.12], [-1.78, 5.13, 24.35], [-5.16, 0.92, 27.02], [-1.76, 3.07, 27.96], [-1.58, 5.02, 29.27], [-0.41, 3.31, 43.76], [-4.85, 1.77, 43.77], [-3.96, 0.23, 42.23], [-4.85, 1.77, 40.65], [-3.96, 0.22, 40.0], [-4.85, 1.77, 38.44], [-0.41, 3.31, 36.89], [-3.96, 0.23, 36.89], [-4.85, 1.76, 35.35], [-3.96, 0.22, 33.76], [-4.87, 1.76, 33.09], [-3.96, 0.25, 31.6], [-0.41, 0.23, 43.76], [-4.85, -1.31, 43.77], [-3.96, 3.31, 42.23], [-4.85, -1.31, 40.65], [-3.96, 3.3, 40.0], [-4.85, -1.31, 38.44], [-0.41, 0.23, 36.89], [-3.96, 3.31, 36.89], [-4.85, -1.31, 35.34], [-3.96, 3.31, 33.77], [-4.84, -1.31, 33.11], [-3.97, 3.25, 31.6], [-3.07, 1.77, 43.76], [-2.18, 3.31, 43.77], [-1.29, 1.77, 42.23], [-2.18, 3.31, 40.65], [-1.3, 1.76, 40.0], [-2.19, 3.3, 38.44], [-3.07, 1.77, 36.89], [-1.3, 1.77, 36.89], [-2.19, 3.3, 35.35], [-1.29, 1.76, 33.77], [-2.17, 3.32, 33.09], [-1.31, 1.76, 31.6], [-3.07, -1.31, 43.76], [-2.18, 0.23, 43.77], [-1.29, 4.85, 42.23], [-2.18, 0.23, 40.65], [-1.3, 4.84, 40.0], [-2.19, 0.23, 38.44], [-3.07, -1.31, 36.89], [-1.3, 4.85, 36.89], [-2.19, 0.23, 35.35], [-1.3, 4.84, 33.78], [-2.17, 0.21, 33.08], [-1.28, 4.85, 31.6]], "relaxed_positions_A": [[-1.78, 1.02, 6.63], [-3.56, -0.01, 7.86], [-3.56, 2.05, 9.08], [-1.78, 1.03, 11.71], [-3.56, 0.0, 12.93], [-3.56, 2.05, 14.16], [-1.78, 1.03, 16.8], [-3.56, 0.0, 18.03], [-3.56, 2.05, 19.25], [-1.78, 1.03, 21.9], [-3.56, 0.0, 23.12], [-3.56, 2.05, 24.35], [-1.9, 1.04, 26.89], [-3.47, -0.1, 28.3], [-2.95, 1.89, 29.93], [-3.56, 4.1, 6.63], [-0.0, 6.15, 7.86], [-0.0, 2.05, 9.08], [-3.56, -2.05, 11.71], [0.0, 0.0, 12.93], [0.0, 2.05, 14.16], [-3.56, -2.05, 16.8], [0.0, 0.0, 18.03], [0.0, 2.05, 19.25], [-3.56, -2.05, 21.9], [0.0, 0.0, 23.12], [0.0, 2.05, 24.35], [-3.64, -2.03, 26.87], [-0.07, -0.0, 27.86], [-4.85, -1.39, 30.01], [-0.0, 4.1, 6.63], [-1.78, 3.07, 7.86], [-1.78, 5.13, 9.08], [0.0, 4.11, 11.71], [-1.78, 3.08, 12.93], [-1.78, 5.13, 14.16], [0.0, 4.11, 16.8], [-1.78, 3.08, 18.03], [-1.78, 5.13, 19.25], [0.0, 4.11, 21.9], [-1.78, 3.08, 23.12], [-1.78, 5.13, 24.35], [-5.18, 0.89, 27.06], [-1.84, 3.07, 27.93], [-1.58, 5.0, 29.28], [-0.36, 3.31, 43.82], [-4.8, 1.77, 43.84], [-3.91, 0.23, 42.29], [-4.8, 1.77, 40.71], [-3.91, 0.22, 40.06], [-4.8, 1.77, 38.5], [-0.36, 3.31, 36.95], [-3.91, 0.23, 36.95], [-4.8, 1.78, 35.4], [-3.92, 0.22, 33.79], [-4.82, 1.76, 33.14], [-3.9, 0.23, 31.65], [-0.36, 0.23, 43.82], [-4.8, -1.31, 43.84], [-3.91, 3.31, 42.29], [-4.8, -1.31, 40.71], [-3.91, 3.3, 40.06], [-4.8, -1.31, 38.5], [-0.36, 0.23, 36.95], [-3.91, 3.31, 36.95], [-4.8, -1.32, 35.37], [-3.91, 3.31, 33.81], [-4.79, -1.3, 33.17], [-3.9, 3.28, 31.64], [-3.02, 1.77, 43.82], [-2.13, 3.31, 43.84], [-1.24, 1.77, 42.29], [-2.13, 3.31, 40.71], [-1.25, 1.76, 40.06], [-2.13, 3.31, 38.5], [-3.02, 1.77, 36.95], [-1.25, 1.77, 36.95], [-2.14, 3.3, 35.4], [-1.24, 1.77, 33.81], [-2.13, 3.32, 33.13], [-1.28, 1.75, 31.64], [-3.02, -1.31, 43.82], [-2.13, 0.23, 43.84], [-1.24, 4.85, 42.29], [-2.13, 0.23, 40.71], [-1.25, 4.84, 40.06], [-2.13, 0.23, 38.5], [-3.02, -1.31, 36.95], [-1.25, 4.85, 36.95], [-2.13, 0.24, 35.4], [-1.25, 4.84, 33.8], [-2.13, 0.22, 33.15], [-1.26, 4.87, 31.65]], "largest_force_eV_per_A": 0.015}, "run_times": ["structure search with the learned potential PET-MAD and D3 (93 atoms): 146 s on 16 vCPUs (AMD EPYC).", "r²SCAN+rVV10 potentials and edges of a bulk crystal in our DFT code (3 atoms): 4 s on 16 vCPUs (AMD EPYC).", "HSE06 band edges of a bulk crystal in our DFT code (3 atoms): 6 s on 16 vCPUs (Intel Xeon).", "r²SCAN+rVV10 relaxation of a slab in our DFT code, 3 runs (45 to 93 atoms): 31 to 580 s each on 16 vCPUs (AMD EPYC, Intel Xeon).", "r²SCAN+rVV10 single point of a slab in our DFT code, 3 runs (45 to 93 atoms): 37 to 225 s each on 16 vCPUs (Intel Xeon)."]}